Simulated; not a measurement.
{"material": "P-31c Ti₃O(0001) on R3m InSe(0001)", "family": "metals on semiconductors and insulators", "design": {"substrate": "InSe R3m", "film": "Ti3O", "fit": 1}, "method": "One abrupt interface between two stoichiometric slabs in vacuum, at 0 K, with the film strained to the substrate. Indices are on the axes of each space group's standard setting. Each crystal was relaxed beforehand in r²SCAN+rVV10 in VASP. The learned potential PET-MAD ranked its faces and endings, and with D3 chose the arrangement, and but for magnetic metals and some other magnets set the film's thinning and inner displacements and each slab's far face, which DFT holds as they are. r²SCAN+rVV10 in our DFT code (PAW, 480 eV, dipole correction) relaxed up to 6 Å on each side of the interface, and the same atoms of each slab alone, for up to three pairs of endings. The values are those of the pair with the highest work of separation less the cost of its two cuts, which is the potential's less what the bare slabs gain in DFT. Band edges are those of the unstrained bulk crystals in HSE06, plus any spin–orbit shift from r²SCAN in VASP, lined up by the atoms' potentials in each slab's middle, and followed to the interface along any field there.", "check_against_measurements": {"summary": "The barriers were compared with published measurements on 249 pairs, whatever face was measured and with a pair's two barriers related by its measured gap, and were 0.45 eV off for electrons and 0.53 for holes (root mean square), with the largest misses on wide gaps. Their differences between two substrates under one metal beat predicting none, though for electrons only narrowly without the gaps of over 5 eV, but those between two metals on one substrate didn't: they were 0.44 eV off against 0.38, though 70% of those measured at 0.2 eV or more had the right sign. The works were compared with those of 62 pairs, mostly from liquid drops on ceramics or glass and then raised by 28% (the median by which the solid metals' calculated surface energies exceed their liquids' measured surface tensions), and were 0.76 J/m² too high on average, most of all on nitrides, SiC and diamond, and their differences were worse than predicting none (1.04 against 0.54 J/m²). The dipole is unchecked. Where two metals' barriers were calculated to differ by 0.65 eV or more, the measured difference was typically a third of that, so a ranking of metals is the calculation's, and may not hold in real contacts. The 25 electron barriers that were calculated at 0.6 eV or less, with 1.5 eV or more for holes, were 0.5 eV too low on average. About a fifth of the library was added after this comparison: most of its magnets, ordered alloys and semimetals, every crystal of over 24 atoms, and those with Pr, Nd or a noble gas. Eleven electron barriers with those metals, seven of them Cr's, were then 0.77 eV off, or 0.43 without Cr on BN, which was 2.2 eV too low. Three more were stopped unfinished.", "properties": {"electron barrier": {"bar": "missed, with an error in a change of substrate of 0.63 eV, against a bar of 0.40 and 1.31 for predicting no change", "least_change_taken_as_resolved": "0.65 eV"}, "hole barrier": {"bar": "missed, with an error in a change of substrate of 0.80 eV, against a bar of 0.40 and 1.71 for predicting no change", "least_change_taken_as_resolved": "0.8 eV"}}, "failed": {"a barrier's change between two metals on one substrate": "an error of 0.44 eV, against a bar of 0.40 and 0.38 for predicting no change", "work of separation": "an error in a change of 1.04 J/m², against a bar of 0.45 and 0.54 for predicting no change"}}, "known_limit": "Against measurements of liquid metals on crystals with a gap, this method's works of separation did worse than predicting no change. They are those of ideal, clean faces, and can be many times the measured ones, above all on diamond, SiC and nitrides. Our DFT code often warns that a k-mesh, which is shifted off Γ, lacks the crystal's symmetry. For 107 bulk crystals with that warning, the HSE06 gaps were within 0.1 eV of VASP's. Its effect on the slabs is untested.", "warnings": ["Nothing tests how far the two crystals would react in time, or whether this interface could be grown. Other faces, endings or oxygen contents can give very different values."], "caution": "Some of these results are doubtful; see the notes after them.", "substrate": {"formula": "InSe", "space_group": "R3m", "lattice_lengths_A": [4.022, 4.022, 25.297], "face": "(0001)", "cells_in_the_ending": 1, "outer_planes_before_relaxing": "Se, In at 1.3 Å", "on_the_relaxed_bare_face": "each element's outermost atom lies at a depth of 0.0 Å for Se and 1.3 Å for In", "hse06_gap_eV": 1.12, "r2scan_rvv10_gap_without_spin_orbit_coupling_eV": 0.8, "spin_orbit_coupling_included": true, "bare_ionisation_energy_eV": 5.68, "bare_electron_affinity_eV": 4.55}, "film": {"formula": "Ti3O", "space_group": "P-31c", "lattice_lengths_A": [5.127, 5.127, 9.462], "face": "(0001)", "cells_in_the_ending": 1, "outer_planes_before_relaxing": "Ti₃, Ti₃ at 2.2 Å", "on_the_relaxed_bare_face": "each element's outermost atom lies at a depth of 0.0 Å for Ti and 3.4 Å for O", "note": "The lattice lengths are the unstrained crystal's, and the bare levels the strained film's.", "bare_work_function_eV": 4.45}, "fit": "4 cells of Ti₃O(0001) on 7 of InSe(0001), with [2-1-10] along [41-50], in 98.1 Å² and 180 atoms; the film is strained by +3.8% and +3.8% in the plane and −2.1% along its normal", "values": {"electron_barrier_eV": 0.55, "hole_barrier_eV": 0.57, "work_of_separation_J_per_m2": 2.39, "shortest_distance_across_A": 2.45, "interface_dipole_eV": -0.65}, "standard_errors": {}, "definitions": {"electron_barrier_eV": "The substrate's conduction edge less the Fermi level.", "hole_barrier_eV": "The Fermi level less the substrate's valence edge.", "work_of_separation_J_per_m2": "The energy to part the interface into two relaxed slabs, with the film still strained.", "shortest_distance_across_A": "The shortest distance between an atom of the substrate and one of the film.", "interface_dipole_eV": "How far joining raises the film's levels against the substrate's, from where a common vacuum level puts them."}, "search": ["the learned potential PET-MAD, with D3's dispersion, relaxed 96 placings of 3 pairs of endings, and has a work of separation of 2.63 J/m² for this one", "InSe ends, before relaxing and in one cell of its face, in Se, In at 1.3 Å", "Ti₃O ends, before relaxing and in one cell of its face, in Ti₃, Ti₃ at 2.2 Å"], "other_endings": ["in the same DFT with Ti₃O ending in O, Ti₃ at 1.3 Å (the cut goes through a plane of O₂, and leaves it partly filled, with O), which ranks 0.81 J/m² behind: electron barrier 0.52 eV, hole barrier 0.60 eV, dipole −1.07 eV and work of separation 1.41 J/m², with a bare work function of 4.00 eV for Ti₃O and O–In nearest across (its joined cell's furthest atom, of Se, moved 2.16 Å; less sure, for a rearranged joined cell)"], "bonding": "shortest distance across 2.45 Å (Ti–Se, the film's atom first); contacts within 1.17 times their covalent radii and 0.7 Å of both atoms' shortest: Ti–Se 22.4 per nm² at 2.45–3.09 Å, Ti–In 2.0 per nm² at 3.08–3.12 Å", "structure": {"cell_A": [[-2.011, 10.449, 0.0], [-8.044, -6.966, 0.0], [0.0, 0.0, 50.4]], "symbols": "Se In In Se Se In In Se Se In In Se Se In In Se Se In In Se Se In In Se Se In In Se Se In In Se Se In In Se Se In In Se Se In In Se Se In In Se Se In In Se Se In In Se Se In In Se Se In In Se Se In In Se Se In In Se Se In In Se Se In In Se Se In In Se O O Ti Ti Ti Ti Ti Ti O O Ti Ti Ti Ti Ti Ti O O Ti Ti Ti Ti Ti Ti O O Ti Ti Ti Ti Ti Ti O O Ti Ti Ti Ti Ti Ti O O Ti Ti Ti Ti Ti Ti O O Ti Ti Ti Ti Ti Ti O O Ti Ti Ti Ti Ti Ti O O Ti Ti Ti Ti Ti Ti O O Ti Ti Ti Ti Ti Ti O O Ti Ti Ti Ti Ti Ti O O Ti Ti Ti Ti Ti Ti", "substrate_atoms": 84, "positions_from_the_learned_potential_A": [[-4.02, 0.01, 6.84], [-6.03, -1.15, 8.12], [-6.03, -1.16, 10.91], [-4.02, 6.97, 12.18], [-6.03, -1.16, 15.29], [-4.02, -2.32, 16.56], [-4.02, -2.32, 19.34], [-6.03, -1.16, 20.62], [-4.02, -2.32, 23.72], [-6.06, -3.51, 25.05], [-6.12, 0.82, 27.18], [-3.6, 7.39, 29.4], [-6.03, 3.49, 6.84], [-8.04, 2.33, 8.12], [-8.04, 2.32, 10.91], [-4.02, 0.0, 12.18], [-8.04, 2.32, 15.29], [-6.03, 1.16, 16.56], [-6.03, 1.16, 19.34], [-8.04, 2.32, 20.62], [-6.03, 1.16, 23.72], [-8.06, -0.01, 25.0], [-8.16, 3.35, 27.31], [-4.79, 2.36, 29.4], [-2.01, 3.49, 6.84], [-4.02, 2.33, 8.12], [-4.02, 2.32, 10.91], [-0.0, 0.0, 12.18], [-4.02, 2.32, 15.29], [-2.01, 1.16, 16.56], [-2.01, 1.16, 19.34], [-4.02, 2.32, 20.62], [-2.01, 1.16, 23.72], [-3.99, -0.02, 25.1], [-4.17, 4.36, 27.11], [-0.67, 0.5, 29.37], [-4.02, 6.97, 6.84], [-6.03, 5.81, 8.12], [-6.03, 5.81, 10.91], [-2.01, 3.48, 12.18], [-6.03, 5.81, 15.29], [-4.02, 4.64, 16.56], [-4.02, 4.64, 19.34], [-6.03, 5.81, 20.62], [-4.02, 4.64, 23.72], [-6.06, 3.47, 24.97], [-4.05, -3.4, 27.19], [-1.36, 4.23, 29.36], [-6.03, -3.48, 6.84], [-8.04, -4.64, 8.12], [-8.04, -4.64, 10.91], [-6.03, 3.48, 12.18], [-8.04, -4.64, 15.29], [-8.04, 4.64, 16.56], [-8.04, 4.64, 19.34], [-8.04, -4.64, 20.62], [-8.04, 4.64, 23.72], [-0.0, -0.0, 25.03], [-8.19, -4.48, 27.27], [-6.99, 5.08, 29.38], [-8.04, 0.01, 6.84], [-2.01, 5.81, 8.12], [-2.01, 5.81, 10.91], [-6.03, -3.48, 12.18], [-2.01, 5.81, 15.29], [-8.04, -2.32, 16.56], [-8.04, -2.32, 19.34], [-2.01, 5.81, 20.62], [-8.04, -2.32, 23.72], [-2.02, 3.46, 25.07], [-1.78, 6.38, 27.38], [-6.3, -1.37, 29.42], [-8.04, -6.96, 6.84], [-2.01, -1.15, 8.12], [-2.01, -1.16, 10.91], [-8.04, 0.0, 12.18], [-2.01, -1.16, 15.29], [-2.01, 8.13, 16.56], [-2.01, 8.13, 19.34], [-2.01, -1.16, 20.62], [-2.01, 8.13, 23.72], [-4.01, 6.96, 25.01], [-3.52, -0.89, 28.57], [-8.4, 1.37, 29.38], [-3.52, 7.75, 43.56], [-4.53, -3.27, 43.55], [-6.11, -2.61, 42.65], [-6.32, 5.48, 42.65], [-3.16, -2.24, 42.65], [-1.89, -0.99, 40.4], [-3.82, 1.35, 40.4], [-4.87, -1.49, 40.4], [-3.52, 7.75, 39.21], [-3.53, -0.38, 39.21], [-3.15, -2.08, 37.99], [-5.19, 0.16, 37.99], [-2.23, 0.8, 38.0], [-4.89, -1.56, 35.81], [-4.87, 6.64, 35.8], [-5.82, -4.46, 35.8], [-3.5, 7.75, 34.57], [-4.52, -3.27, 34.6], [-6.15, -2.61, 33.46], [-6.29, 5.45, 33.41], [-3.14, -2.18, 33.4], [-1.79, -1.05, 31.12], [-3.69, 1.19, 31.24], [-4.73, -1.52, 31.31], [-2.52, 2.53, 43.56], [-5.53, 1.95, 43.55], [-7.11, 2.61, 42.65], [-5.32, 0.25, 42.65], [-4.17, 2.99, 42.65], [-2.89, 4.24, 40.4], [-4.82, 6.57, 40.4], [-5.88, 3.73, 40.4], [-2.52, 2.53, 39.21], [-4.53, 4.85, 39.21], [-4.16, 3.14, 37.99], [-6.19, 5.38, 37.99], [-3.24, 6.02, 38.0], [-5.91, 3.65, 35.79], [-3.86, 1.42, 35.8], [-6.82, 0.78, 35.8], [-2.51, 2.52, 34.58], [-5.55, 1.95, 34.59], [-7.2, 2.54, 33.34], [-5.25, 0.23, 33.41], [-4.19, 3.0, 33.4], [-3.04, 4.15, 31.18], [-5.01, 6.46, 31.18], [-5.88, 3.72, 31.21], [-6.54, -0.96, 43.56], [-1.51, 5.43, 43.55], [-3.09, 6.1, 42.65], [-1.3, 3.73, 42.65], [-8.19, -0.5, 42.65], [-6.91, 0.75, 40.4], [-8.85, 3.09, 40.4], [-1.85, 7.22, 40.4], [-6.54, -0.96, 39.21], [-8.55, 1.37, 39.21], [-8.18, -0.34, 37.99], [-2.17, 8.86, 37.99], [-7.26, 2.54, 38.0], [-1.89, 7.14, 35.79], [-7.9, -2.05, 35.8], [-2.81, 4.26, 35.79], [-6.54, -0.92, 34.61], [-1.52, 5.45, 34.57], [-3.15, 6.05, 33.34], [-1.24, 3.73, 33.4], [-8.18, -0.38, 33.37], [-6.69, 0.78, 31.09], [-8.87, 3.21, 31.09], [-1.78, 7.15, 31.16], [-7.54, 4.27, 43.56], [-0.5, 0.21, 43.55], [-2.09, 0.87, 42.65], [-2.3, 8.96, 42.65], [-7.18, -5.72, 42.65], [-5.91, -4.47, 40.4], [-7.84, -2.13, 40.4], [-0.85, 1.99, 40.4], [-7.55, 4.27, 39.21], [-7.55, -3.86, 39.21], [-7.18, -5.57, 37.99], [-1.16, 3.64, 37.99], [-6.25, -2.69, 38.0], [-0.87, 1.91, 35.79], [-8.9, 3.16, 35.79], [-1.78, -0.98, 35.79], [-7.56, 4.26, 34.58], [-0.49, 0.2, 34.57], [-2.11, 0.78, 33.39], [-2.19, 8.92, 33.33], [-7.21, -5.65, 33.36], [-6.0, -4.23, 31.3], [-7.87, -2.09, 31.25], [-0.88, 2.13, 31.2]], "relaxed_positions_A": [[-4.02, 0.01, 6.84], [-6.03, -1.15, 8.12], [-6.03, -1.16, 10.91], [-4.02, 6.97, 12.18], [-6.03, -1.16, 15.29], [-4.02, -2.32, 16.56], [-4.02, -2.32, 19.34], [-6.03, -1.16, 20.62], [-4.02, -2.32, 23.72], [-6.05, -3.52, 25.06], [-6.16, 0.86, 27.17], [-3.6, 7.36, 29.37], [-6.03, 3.49, 6.84], [-8.04, 2.33, 8.12], [-8.04, 2.32, 10.91], [-4.02, 0.0, 12.18], [-8.04, 2.32, 15.29], [-6.03, 1.16, 16.56], [-6.03, 1.16, 19.34], [-8.04, 2.32, 20.62], [-6.03, 1.16, 23.72], [-8.06, -0.01, 25.0], [-8.24, 3.39, 27.35], [-4.75, 2.39, 29.39], [-2.01, 3.49, 6.84], [-4.02, 2.33, 8.12], [-4.02, 2.32, 10.91], [0.0, 0.0, 12.18], [-4.02, 2.32, 15.29], [-2.01, 1.16, 16.56], [-2.01, 1.16, 19.34], [-4.02, 2.32, 20.62], [-2.01, 1.16, 23.72], [-3.98, -0.01, 25.1], [-4.22, 4.32, 27.21], [-0.59, 0.48, 29.34], [-4.02, 6.97, 6.84], [-6.03, 5.81, 8.12], [-6.03, 5.81, 10.91], [-2.01, 3.48, 12.18], [-6.03, 5.81, 15.29], [-4.02, 4.64, 16.56], [-4.02, 4.64, 19.34], [-6.03, 5.81, 20.62], [-4.02, 4.64, 23.72], [-6.06, 3.48, 25.0], [-4.03, -3.27, 27.21], [-1.28, 4.13, 29.35], [-6.03, -3.48, 6.84], [-8.04, -4.64, 8.12], [-8.04, -4.64, 10.91], [-6.03, 3.48, 12.18], [-8.04, -4.64, 15.29], [-8.04, 4.64, 16.56], [-8.04, 4.64, 19.34], [-8.04, -4.64, 20.62], [-8.04, 4.64, 23.72], [-0.04, -0.0, 25.05], [-8.24, -4.46, 27.18], [-6.88, 5.12, 29.31], [-8.04, 0.01, 6.84], [-2.01, 5.81, 8.12], [-2.01, 5.81, 10.91], [-6.03, -3.48, 12.18], [-2.01, 5.81, 15.29], [-8.04, -2.32, 16.56], [-8.04, -2.32, 19.34], [-2.01, 5.81, 20.62], [-8.04, -2.32, 23.72], [-2.04, 3.48, 25.06], [-1.82, 6.27, 27.35], [-6.28, -1.36, 29.38], [-8.04, -6.96, 6.84], [-2.01, -1.15, 8.12], [-2.01, -1.16, 10.91], [-8.04, 0.0, 12.18], [-2.01, -1.16, 15.29], [-2.01, 8.13, 16.56], [-2.01, 8.13, 19.34], [-2.01, -1.16, 20.62], [-2.01, 8.13, 23.72], [-4.0, 6.96, 25.03], [-3.41, -0.74, 28.56], [-8.38, 1.33, 29.38], [-3.5, 7.75, 43.58], [-4.51, -3.27, 43.58], [-6.09, -2.61, 42.67], [-6.31, 5.48, 42.68], [-3.14, -2.24, 42.67], [-1.87, -0.99, 40.42], [-3.8, 1.35, 40.43], [-4.85, -1.49, 40.42], [-3.51, 7.75, 39.24], [-3.51, -0.37, 39.24], [-3.14, -2.08, 38.02], [-5.17, 0.16, 38.02], [-2.21, 0.8, 38.02], [-4.87, -1.56, 35.82], [-4.85, 6.63, 35.81], [-5.81, -4.46, 35.81], [-3.48, 7.74, 34.59], [-4.5, -3.27, 34.62], [-6.13, -2.62, 33.44], [-6.28, 5.46, 33.42], [-3.12, -2.16, 33.41], [-1.77, -1.03, 31.15], [-3.7, 1.22, 31.27], [-4.71, -1.56, 31.27], [-2.5, 2.53, 43.58], [-5.51, 1.95, 43.58], [-7.1, 2.61, 42.67], [-5.3, 0.25, 42.68], [-4.15, 2.99, 42.67], [-2.87, 4.24, 40.42], [-4.81, 6.57, 40.43], [-5.86, 3.73, 40.42], [-2.5, 2.53, 39.24], [-4.51, 4.85, 39.24], [-4.14, 3.14, 38.02], [-6.17, 5.38, 38.02], [-3.22, 6.02, 38.02], [-5.9, 3.65, 35.81], [-3.85, 1.4, 35.81], [-6.81, 0.77, 35.82], [-2.5, 2.51, 34.6], [-5.53, 1.93, 34.61], [-7.17, 2.53, 33.35], [-5.24, 0.22, 33.39], [-4.18, 3.0, 33.4], [-3.0, 4.12, 31.19], [-5.02, 6.49, 31.2], [-5.86, 3.73, 31.24], [-6.52, -0.96, 43.58], [-1.49, 5.44, 43.58], [-3.07, 6.1, 42.67], [-1.28, 3.74, 42.68], [-8.17, -0.5, 42.67], [-6.9, 0.76, 40.42], [-8.83, 3.09, 40.43], [-1.84, 7.22, 40.42], [-6.52, -0.95, 39.24], [-8.54, 1.37, 39.24], [-8.16, -0.34, 38.02], [-2.15, 8.86, 38.02], [-7.24, 2.54, 38.02], [-1.87, 7.13, 35.81], [-7.88, -2.06, 35.82], [-2.8, 4.26, 35.81], [-6.53, -0.94, 34.62], [-1.51, 5.45, 34.59], [-3.14, 6.04, 33.33], [-1.24, 3.73, 33.41], [-8.18, -0.39, 33.38], [-6.7, 0.76, 31.14], [-8.85, 3.18, 31.1], [-1.78, 7.13, 31.16], [-7.53, 4.27, 43.58], [-0.49, 0.21, 43.58], [-2.07, 0.87, 42.67], [-2.28, 8.96, 42.68], [-7.16, -5.72, 42.67], [-5.89, -4.47, 40.42], [-7.82, -2.13, 40.43], [-0.83, 1.99, 40.42], [-7.53, 4.27, 39.24], [-7.53, -3.86, 39.24], [-7.16, -5.57, 38.02], [-1.15, 3.64, 38.02], [-6.24, -2.68, 38.02], [-0.85, 1.91, 35.81], [-8.88, 3.16, 35.81], [-1.76, -0.98, 35.81], [-7.54, 4.25, 34.59], [-0.46, 0.2, 34.59], [-2.09, 0.78, 33.4], [-2.19, 8.92, 33.35], [-7.18, -5.66, 33.34], [-5.91, -4.24, 31.25], [-7.85, -2.11, 31.26], [-0.88, 2.1, 31.21]], "largest_force_eV_per_A": 0.034}, "notes_on_the_results": {"warnings": ["The joined cell has rearranged, moving an atom of Se in InSe by 2.8 Å, and another search could end elsewhere."]}, "run_times": ["structure search with the learned potential PET-MAD and D3 (180 atoms): 652 s on 16 vCPUs (AMD EPYC).", "r²SCAN+rVV10 potentials and edges of a bulk crystal in our DFT code (4 atoms): 8 s on 16 vCPUs (Intel Xeon).", "HSE06 band edges of a bulk crystal in our DFT code (4 atoms): 13 s on 16 vCPUs (AMD EPYC).", "r²SCAN+rVV10 relaxation of a slab in our DFT code, 5 runs (84 to 180 atoms): 78 to 809 s each on 16 vCPUs (Intel Xeon).", "r²SCAN+rVV10 single point of a slab in our DFT code, 2 runs (180 atoms): 344 to 425 s each on 60 vCPUs (AMD EPYC).", "r²SCAN+rVV10 single point of a slab in our DFT code, 3 runs (84 to 96 atoms): 200 to 220 s each on 16 vCPUs (Intel Xeon)."]}